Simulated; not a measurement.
{"series": "Selective deposition: each precursor on a layer of AcOH [acetic acid] on amorphous TiO₂ with 4.1 OH per nm²", "what_changes": "the precursor", "about": "These values are gathered from the members' own records, and the series may have further members that aren't given here. A pair of members is compared in the methods that have both. The methods disagree on it if two put it in opposite orders, each by more than any stated margin, and it's otherwise too close to tell if one is within that margin. Signs are counted likewise. A percentage is null where the mean size is within the margin. Agreement between methods doesn't show that they're right.", "quantities": [{"quantity": "the whole precursor's adsorption energy on the full layer, in eV", "methods_and_checks": ["Plane-wave PAW DFT on slabs in the DFT code. Learned potentials proposed the structures, r²SCAN+rVV10 converged them, and any other method is a single point on those. Energies have no zero-point terms. Each member has the fastest of its searched reactions, by transition-state theory at 250 °C and 10 Pa, so the sort can change along the series. A product can fall back until its by-product leaves, or until a further step uses it up, which is assumed to take a second. An H atom that splits off an arriving molecule on a metal is assumed not to return. The layer is one packing in a small periodic cell, on an ideal slab, and a missing molecule repeats in every cell. A real layer has a range of gaps, and boundaries and dirt, and can spread aside to make room. A co-reactant can also change it, as by hydrolysing a silane's remaining ligands. So these numbers don't say whether a real film grows. No barrier in a layer has been checked against a measurement. Forty cases on layers were searched again, from another seed and with twice the effort. In r²SCAN+rVV10, 76 bound states moved by 0.06 eV on average (5% of the binding), and three were lower by 0.2 to 0.9 eV. 126 reactions' tops moved by 0.15 eV (13% of their mean distance from the gas's level): 12 were lower by 0.2 to 1.3 eV, and 14 higher by 0.2 to 1.0. So the fastest rate at 250 °C moved over a hundredfold on 17 of 75 faces. Both searches share their potentials and their rules for sites, and can miss the same path. These are calculated steps on ideal slabs, and no forecast of whether or where a film grows, even where the methods agree. A rule that we built on such steps called 22 of 50 published cases of selective deposition rightly (44%), where always saying “no selectivity” gets 25."], "members": [{"member": "Hf(NMe₂)₄ [tetrakis(dimethylamido)hafnium]", "r²SCAN+rVV10": -0.95, "rev-vdW-DF2": -0.78, "optB88-vdW": -1.2, "HSE06-D3(BJ)": -1.0}, {"member": "MoO₂Cl₂ [dichlorodioxomolybdenum]", "r²SCAN+rVV10": -0.74, "rev-vdW-DF2": -0.59, "optB88-vdW": -0.85, "HSE06-D3(BJ)": -0.97, "ωB97M-V": -0.78}, {"member": "Ru(EtCp)₂ [bis(ethylcyclopentadienyl)ruthenium]", "r²SCAN+rVV10": -0.98, "rev-vdW-DF2": -0.89, "optB88-vdW": -1.27, "HSE06-D3(BJ)": -1.14}, {"member": "Ru(tmm)(CO)₃ [tricarbonyl(trimethylenemethane)ruthenium]", "r²SCAN+rVV10": -0.79, "rev-vdW-DF2": -0.68, "optB88-vdW": -0.98, "HSE06-D3(BJ)": -0.9, "ωB97M-V": -0.85}, {"member": "Ti(NMe₂)₄ [tetrakis(dimethylamido)titanium]", "r²SCAN+rVV10": -0.96, "rev-vdW-DF2": -0.85, "optB88-vdW": -1.25, "HSE06-D3(BJ)": -1.1}, {"member": "TiCl₄ [titanium tetrachloride]", "r²SCAN+rVV10": -0.85, "rev-vdW-DF2": -0.68, "optB88-vdW": -0.9, "HSE06-D3(BJ)": -0.99, "ωB97M-V": -0.89}]}, {"quantity": "the energy of the fastest reaction's top on the full layer, from the reactants, in eV"}, {"quantity": "the whole precursor's adsorption energy on the layer with one molecule missing, in eV"}, {"quantity": "the energy of the fastest reaction's top on the layer with one molecule missing, from the reactants, in eV"}]}